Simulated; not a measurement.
{"formula": "CrPd2Pt5", "space_group": "I4/mmm", "property": "magnetic ground state among collinear orders", "method": {"name": "r²SCAN", "program": "dft", "known_error": "On metals of V to Ni other than oxides and halides in our tests, it told rightly whether a magnet has a net moment or is an antiferromagnet in 82 of 96, made strong magnets' net moments 14% too large on average, and gave moments to 13 of 22 that have no magnetic order. Its competing phases and elements may have used any of our builds. Put on one zero, their energies agreed within 0.13 meV per atom in nine of ten, but about one magnetic run in fifty ended in another state."}, "notes": ["The moments are spins alone, and a site's is that within a sphere whose radius is about 0.4 of its atom's shortest bond.", "The values with spin–orbit coupling rest on a further run, with no atom moved and the spins started along c. All the others leave it out.", "Plain r²SCAN's moments in the antiferromagnetic metals that we tested were about right where the measured ones are large, but 1 to 2 μB too high where those are about 2 μB or less. Plain r²SCAN also gives moments, small or large, to many metals that have no magnetic order."], "caution": "Some of these results are doubtful; see the notes after them.", "structure": {"cell": {"a": 3.91, "c": 15.649}, "sites": [["Cr", "2a", 0, 0, 0], ["Pd", "4e", 0, 0, 0.2527], ["Pt", "2b", 0, 0, 0.5], ["Pt", "8g", 0, 0.5, 0.1213]], "relaxed_in": "r²SCAN", "starting_structure": "a guess, made by putting other elements into another crystal's structure, and relaxing or resizing it with learned potentials"}, "values": {"magnetic_order": "antiferromagnetic", "kind_of_order_is_decided_in_this_method": false, "net_moment_μB_per_formula_unit": 0.0, "site_moments_μB": {"Cr": [3.05, -3.05], "Pd": [0.11, -0.11]}, "with_spin_orbit": {"sizes_of_spin_moments_μB": {"Cr": 3.05}}, "without_it_on_the_same_k_points": {"sizes_of_spin_moments_μB": {"Cr": 3.06}}, "list_of_orders": [{"order": "parallel spins", "energy_meV_per_magnetic_atom": 0}, {"order": "the ground state's order (spins opposed in all of the Cr–Cr pairs at 3.90 Å and half at 8.31 Å)", "energy_meV_per_magnetic_atom": 2.6}, {"order": "spins opposed in none of the Cr–Cr pairs at 3.90 Å and half at 8.31 Å", "energy_meV_per_magnetic_atom": 34}, {"order": "spins opposed in half of the Cr–Cr pairs at 3.90 Å and half at 8.31 Å", "energy_meV_per_magnetic_atom": 57}]}, "ground_state": {"method": "r²SCAN", "program": "dft", "energy_above_hull_meV_per_atom": 0}, "notes_on_the_results": {"notes": ["By their coarse meshes of k-points, the list's energies can be several meV off.", "The magnetic order is undecided, since the lowest states are too close to rank with confidence. One of them has a net moment of 3.7 μB per formula unit, and the values are for another. Spins are opposed in all of the Cr–Cr pairs at 3.91 Å and in none at 5.53 Å. The spins form alternating (110) layers, 2.8 Å apart.", "This is the lowest state found from six collinear starts. The list's distances and energies, per Cr, are from rougher runs with fewer k-points, on the structure relaxed from parallel spins. With the two compared states relaxed and with the full k-points, this state lies 2.6 meV per Cr below parallel spins. The list leaves out further states, from +59 up."]}}